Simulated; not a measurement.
{"formula": "Sr3Pt7Ga2", "space_group": "R-3m", "property": "orbital make-up of the electronic states", "method": {"name": "r²SCAN, with Löwdin's projections of the states", "program": "our DFT code", "known_error": "In our tests on 61 crystals, our DFT code and VASP agreed within 0.05 eV on a centre and 1 point on a share nine times in ten, but another choice of orbitals often changes a share by 10 to 60% of itself, and typically moves a centre by 0.1 eV, or by 0.3 for an early metal's d and 0.7 for a metal's p."}, "notes": ["Our DFT code projects the states on free atoms' orbitals, made orthogonal by Löwdin's method, and our own script averages over energy, so counts and shares are approximate.", "A shell's centre is the mean energy of the middle 80% of its filled states, over all its element's atoms, and its marks are the means around their 10% and 90% points. Its count includes its share of the bonds, so a formally empty shell has one too.", "Energies are from the Fermi level, and states are counted down to −12 eV, or −17 for Ga 4s and Ga 4p. A shell may have gaps between its marks, so its centre is a mean and needn't be a level. Weight in a distant band can pull a mark far out, and the centre too.", "Densities of states are of both spins, and are converged to about 5%, except beside narrow peaks and in dips. Those at the Fermi level are averaged over about 0.1 eV, so beside a steep edge they take in its tail.", "The rest of the states lies in shells that aren't named, such as most elements' outer s, or in no orbital, as between the atoms. Most metals' empty p shells aren't projected on, so their neighbours' counts and shares take in part of that weight.", "The empty d shell of Sr is projected on for the shares, and not for the counts.", "The d shell of Sr is wide enough to take in part of the neighbours' states, so its weight at the Fermi level can be too high.", "These states are calculated without spin–orbit coupling, which would split Pt 5d."], "structure": {"cell": {"a": 5.631, "c": 25.237}, "sites": [["Sr", "3a", 0, 0, 0], ["Sr", "6c", 0, 0, 0.1412], ["Pt", "3b", 0, 0, 0.5], ["Pt", "18h", 0.166, 0.834, 0.4104], ["Ga", "6c", 0, 0, 0.3326]], "relaxed_in": "r²SCAN", "starting_structure": "a guess, made by putting other elements into a structure that a learned potential had relaxed, and scaling its cell"}, "values": {"filled_shells": {"Pt 5d": {"electrons_per_atom": 9.1, "centre_eV": -3.26, "lower_mark_eV": -5.2, "upper_mark_eV": -1.5}, "Ga 4s": {"electrons_per_atom": 1.3, "centre_eV": -7.27, "lower_mark_eV": -9.6, "upper_mark_eV": -1.5}, "Ga 4p": {"electrons_per_atom": 2.3, "centre_eV": -4.2, "lower_mark_eV": -7.3, "upper_mark_eV": -0.7}}, "states_at_the_fermi_level_per_eV_per_atom": 0.36, "mean_states_per_eV_per_atom_in_ranges_from_the_fermi_level": {"−1.5 to 0 eV": 0.46, "−0.3 to 0 eV": 0.4, "0 to 0.3 eV": 0.33, "0 to 1.5 eV": 0.37}, "shares_at_the_fermi_level_percent": {"Pt 5d": 43, "Sr 4d": 17, "Ga 4p": 17, "Ga 4s": 2, "the rest": 20}, "states_at_the_fermi_level_per_eV_per_atom_of_its_element": {"Sr 4d": 0.25, "Pt 5d": 0.26, "Ga 4s": 0.043, "Ga 4p": 0.37}}, "ground_state": {"method": "r²SCAN", "program": "our DFT code", "energy_above_hull_meV_per_atom": 3, "magnetic_order": "none"}, "notes_on_the_results": {"notes": ["Within 1.5 eV of the Fermi level the density of states, per eV and atom and averaged over about 0.1 eV, is highest (0.74) at the lower end of that range. Within 1.5 eV of the Fermi level it is lowest (0.27) at −1.25 eV."]}, "run_times": {"this_property": ["Our DFT code, r²SCAN single point with density of states, 2 runs (12 atoms, 8×8×8 k-mesh, 14×14×14 k-mesh for the density of states): 46 to 57 s each on 16 vCPUs.", "Of these, the runs added for the analysis of the shells (methods run: r²SCAN) used 12 vCPU-minutes.", "Of these, the runs added for the analysis of the Fermi level (methods run: r²SCAN) used 15 vCPU-minutes.", "A calculation may also rest on runs that weren't added for it."]}}